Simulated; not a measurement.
{"series": "Single impacts of H at 5 eV on bare Cu(111), along the normal", "what_changes": "the aim", "about": "These values are gathered from the members' own records, and the series may have further members that aren't given here. A pair of members is compared in the methods that have both. The methods disagree on it if two put it in opposite orders, each by more than any stated margin, and it's otherwise too close to tell if one is within that margin. Signs are counted likewise. A percentage is null where the mean size is within the margin. Agreement between methods doesn't show that they're right.", "quantities": [{"quantity": "the share of its energy that the projectile takes away, in %", "methods_and_checks": ["Each value is from one trajectory of a neutral atom into a slab at rest, by Born–Oppenheimer dynamics in VASP in the functional that is named. It hasn't been checked against measurements. The periodic cells are small, which can change what leaves and the damage. Such cells were tested against much larger ones with Ar, on a learned potential. Where either cell lost an atom off its top, both lost as many in about 70%. The counts of broken bonds differed by 28% of their mean. Bonds are judged by distance."], "members": [{"member": "a point 0.1 Å from the highest Cu atom", "note": "In r²SCAN: The H is reflected, and keeps 4.69 eV (93.8% of its energy). Nothing else leaves within 75 fs. No bond is left broken or new. The share leaves out the H's loss to the metal's electrons, which may well be the larger. Its own record lists a doubt.", "r²SCAN": 93.8}, {"member": "point 1 of an evenly scattered sequence", "note": "In r²SCAN: The H is reflected, and keeps 4.60 eV (92.0% of its energy). Nothing else leaves within 84 fs. No bond is left broken or new. The share leaves out the H's loss to the metal's electrons, which may well be the larger. Its own record lists a doubt.", "r²SCAN": 92.0}]}, {"quantity": "the projectile's greatest depth beneath the host's highest atom, in Å", "methods_and_checks": ["Each value is from one trajectory of a neutral atom into a slab at rest, by Born–Oppenheimer dynamics in VASP in the functional that is named. It hasn't been checked against measurements."], "members": [{"member": "a point 0.1 Å from the highest Cu atom", "note": "Its own record lists a doubt.", "r²SCAN": -0.9}, {"member": "point 1 of an evenly scattered sequence", "note": "Its own record lists a doubt.", "r²SCAN": -0.31}]}, {"quantity": "the greatest kinetic energy of any of the slab's atoms, in eV", "methods_and_checks": ["Each value is from one trajectory of a neutral atom into a slab at rest, by Born–Oppenheimer dynamics in VASP in the functional that is named. It hasn't been checked against measurements."], "members": [{"member": "a point 0.1 Å from the highest Cu atom", "note": "Its own record lists a doubt.", "r²SCAN": 0.35}, {"member": "point 1 of an evenly scattered sequence", "note": "Its own record lists a doubt.", "r²SCAN": 0.17}]}, {"quantity": "the potential energy at the step with the greatest force on the projectile, in eV", "methods_and_checks": ["Single points in VASP on structures from one r²SCAN trajectory for each member, counted from the slab at rest and the projectile far away. All the methods share those structures, and what an impact leaves is partly chance, so their agreement doesn't make a jump between members a trend. No such energy has been checked against a measurement."], "members": [{"member": "a point 0.1 Å from the highest Cu atom", "note": "Its own record lists a doubt.", "r²SCAN": 4.73, "r²SCAN+rVV10": 4.7, "PBEsol": 4.66, "RPBE": 5.12}, {"member": "point 1 of an evenly scattered sequence", "note": "Its own record lists a doubt.", "r²SCAN": 1.61, "r²SCAN+rVV10": 1.57, "PBEsol": 1.51, "RPBE": 2.01}], "agreement": {"margin": 0.2, "all methods": {"on_each_member's_sign": {"agree": 2, "disagree": 0}, "on_each_pair's_order": {"agree": 1, "disagree": 0}}, "r²SCAN+rVV10 against r²SCAN": {"on_each_member's_sign": {"agree": 2, "disagree": 0}, "on_each_pair's_order": {"agree": 1, "disagree": 0}, "mean_difference": -0.035, "mean_absolute_difference_as_percent_of_the_mean_size": 1.1, "mean_absolute_difference_in_changes_between_members_as_percent_of_their_mean_size": 0.3}, "PBEsol against r²SCAN": {"on_each_member's_sign": {"agree": 2, "disagree": 0}, "on_each_pair's_order": {"agree": 1, "disagree": 0}, "mean_difference": -0.085, "mean_absolute_difference_as_percent_of_the_mean_size": 2.7, "mean_absolute_difference_in_changes_between_members_as_percent_of_their_mean_size": 1.0}, "RPBE against r²SCAN": {"on_each_member's_sign": {"agree": 2, "disagree": 0}, "on_each_pair's_order": {"agree": 1, "disagree": 0}, "mean_difference": 0.395, "mean_absolute_difference_as_percent_of_the_mean_size": 12.5, "mean_absolute_difference_in_changes_between_members_as_percent_of_their_mean_size": 0.3}}}]}